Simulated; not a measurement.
{"formula": "Ra2MgPaO6", "space_group": "Fm-3m", "property": "magnetic ground state among collinear orders", "method": {"name": "r²SCAN", "program": "dft", "known_error": "On oxides and halides that come out as metals without a U in our tests, it told rightly whether a magnet has a net moment or is an antiferromagnet in 25 of 44, and gave moments to 32 of 38 that have no magnetic order."}, "notes": ["The moments are spins alone, and a site's is that within a sphere whose radius is about 0.4 of its atom's shortest bond.", "The values with spin–orbit coupling rest on a further run, with no atom moved and the spins started along c. All the others leave it out.", "Nearly all the compounds of Ra from which the hull is built are copies of like elements' compounds, so a missing competing phase is likelier than usual.", "Few compounds of Pa have been made, so a missing competing phase is likelier than usual.", "Without a U, r²SCAN can turn an insulating oxide or halide with moments into a metal.", "r²SCAN can give a metal moments that are too large, or that the real one lacks, and can choose the wrong order."], "caution": "Some of these results are doubtful; see the notes after them.", "structure": {"cell": {"a": 8.563}, "sites": [["Ra", "8c", 0.25, 0.25, 0.25], ["Mg", "4a", 0, 0, 0], ["Pa", "4b", 0.5, 0.5, 0.5], ["O", "24e", 0.2488, 0, 0]], "relaxed_in": "r²SCAN", "starting_structure": "a guess, made by putting other elements into another crystal's structure, with its cell estimated from like compounds, by learned potentials and a fit to DFT's volumes"}, "values": {"magnetic_order": "ferromagnetic", "kind_of_order_is_decided_in_this_method": true, "net_moment_μB_per_formula_unit": 1.0, "magnetisation_T": 0.074, "site_moments_μB": {"Pa": 0.04, "O": 0.16}, "spin_polarisation_at_fermi_level_percent": -100, "whole_band_gap_of_the_insulating_spin_eV": 3.96, "with_spin_orbit": {"sizes_of_spin_moments_μB": {"O": 0.0}, "net_spin_moment_μB_per_formula_unit": 0.0}, "without_it_on_the_same_k_points": {"sizes_of_spin_moments_μB": {"O": 0.16}, "net_spin_moment_μB_per_formula_unit": 1.0}, "list_of_orders": [{"order": "parallel spins", "energy_meV_per_magnetic_atom": 0}, {"order": "no moments", "energy_meV_per_magnetic_atom": 10.5}]}, "ground_state": {"method": "r²SCAN", "program": "dft", "energy_above_hull_meV_per_atom": 35}, "notes_on_the_results": {"notes": ["By their coarse meshes of k-points, the list's energies can be several meV off.", "The polarisation is averaged over about 0.1 eV, and is negative since it favours the minority spin.", "This is the lowest state found from nine collinear starts. The list's distances and energies, per O, are from rougher runs with fewer k-points, on the structure relaxed from parallel spins. With the full k-points, and relaxed only where that promised a gain, the best other state lies 10.5 meV per O higher.", "It is a half-metal, with its gap in the majority spin.", "Its states at the Fermi level have no value with spin–orbit coupling, since the ground state and the further runs with it and without it don't all have the same net moment, which may or may not be the coupling's doing.", "The moments vanish in a run with spin–orbit coupling, so the magnetic order that is given may exist only without it."]}}